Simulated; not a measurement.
{"property": "segregation of a dopant, solute or vacancy to a planar fault", "host": "GaAs", "host_structure": "zinc-blende", "fault": "coherent twin boundary on (1 1 1)", "guest": "Zn on a site of Ga, at a charge of −1", "series": ["Guests on sites of Ga at the coherent twin boundary on (1 1 1) in zinc-blende GaAs"], "definition": "A segregation energy is that of the cell with the guest at a site, less that with it at the reference, 7.8 Å from the fault's middle. A negative one means that the fault binds the guest. The twin is a rotated one, which keeps the crystal's polarity. The cell has a uniform background of opposite charge, and no free carriers. The record is for this charge alone, which needn't be the stable one. The fault is polar: in r²SCAN an electron's potential energy steps by +0.001 eV across it, as the height rises towards the cation face. So a negative guest lies 0.001 eV higher anywhere above the fault, until free carriers screen the step. Its energies are shifted to count from the crystal on the other side, with the repeated cell's own field taken out. Every method takes r²SCAN's step, so they agree more than they otherwise would. ", "method": "r²SCAN in VASP 6.6.1, with plane waves and PAW, in a fixed periodic cell of 240 sites, in which the faults lie 16 Å apart and the guest 13.9 Å from its images. The learned potential PET-MAD, which knows no charge, relaxed 20 starts, with the guest or its neighbours pushed off each site. r²SCAN relaxed every atom, from each ideal site, shaken and without symmetry. It took the PAW files As, Ga and Zn, and our own optimiser moved the atoms. Any Bader charges are critic2's, on VASP's grid, and any moments are within the PAW spheres. The plane waves had a cutoff of 350 eV, with Gaussian smearing of 0.01 eV, and energies are taken to zero width. The k-mesh was 2×2×1, shifted off Γ. Each final structure was run with and without spin, unless it had closed shells and a gap of over 0.4 eV, and the lower state kept. HSE06 and PBEsol repeated the main sites as single points on r²SCAN's structures, at 350 and 350 eV. The structures were scaled by 1.002 for PBEsol, which brings the pure host to that functional's own volume. HSE06 began from r²SCAN's spin, at the one k-point (¼, ¼, ¼) and with a coarser grid for the orbitals, and its energies add r²SCAN's change from those to its own mesh and grid. There is no spin–orbit coupling, and no vibration or temperature. Neighbours are listed out to 3.00 Å, or to 1.22 times the nearest one's distance if that is more. The clean fault's and the perfect crystal's values are from smaller cells, with their own meshes and cutoffs. VASP's warning BRMIX is harmless where it comes from starting a charged cell with neutral atoms' densities.", "known_errors": "No segregation energy has been checked against a measurement. Wider or longer cells moved ten guests' energies by 0.003 eV (3%) on average, and at most by 0.019. A search with about three times the starts, and harder shakes, changed one of 32 cases drawn at random by over 0.01 eV: an interstitial H, by 0.08. None of those guests had a lone pair. Any checks and tests that are quoted were made in another program, our DFT code, on like cells. On 33 cases in semiconductors, the two programs' segregation energies differed on average by 0.005 eV (2%) in r²SCAN and 0.004 (2%) in HSE06, and at most by 0.04 of 1.5 eV.", "segregation_energy_on_the_site_nearest_the_fault's_middle_eV": {"r2SCAN": 0.004, "HSE06": 0.002, "PBEsol": 0.008}, "agreement": "Every method is within 0.01 of zero.", "lowest_site_near_the_fault": {"height_ang": -4.51, "segregation_energy_eV": {"r2SCAN": -0.001, "HSE06": 0.0, "PBEsol": 0.0}}, "sites": [{"height_ang": -1.23, "segregation_energy_eV": {"r2SCAN": 0.004, "HSE06": 0.002, "PBEsol": 0.008}, "r2SCAN": {"without_the_guest": {"stacking": "hexagonal", "neighbours_ang": "3 As at 2.458, 1 As at 2.469"}, "neighbours_ang": "3 As at 2.439, 1 As at 2.447", "move_off_the_site_ang": 0.01, "bader_charge_e": 0.6, "gap_on_a_mesh_that_misses_the_band_edges_eV": 1.61}}, {"height_ang": 2.05, "segregation_energy_eV": {"r2SCAN": 0.013, "HSE06": 0.013, "PBEsol": 0.014}, "r2SCAN": {"without_the_guest": {"stacking": "cubic", "neighbours_ang": "4 As at 2.455"}, "neighbours_ang": "1 As at 2.432, 3 As at 2.439", "move_off_the_site_ang": 0.01, "bader_charge_e": 0.6, "gap_on_a_mesh_that_misses_the_band_edges_eV": 1.6}}, {"height_ang": -4.51, "segregation_energy_eV": {"r2SCAN": -0.001, "HSE06": 0.0, "PBEsol": 0.0}, "r2SCAN": {"without_the_guest": {"stacking": "cubic", "neighbours_ang": "4 As at 2.456"}, "neighbours_ang": "4 As at 2.435", "move_off_the_site_ang": 0.0, "bader_charge_e": 0.5, "gap_on_a_mesh_that_misses_the_band_edges_eV": 1.63}}, {"height_ang": 5.33, "segregation_energy_eV": {"r2SCAN": 0.002}, "r2SCAN": {"without_the_guest": {"stacking": "cubic", "neighbours_ang": "4 As at 2.456"}, "neighbours_ang": "4 As at 2.435", "move_off_the_site_ang": 0.01, "bader_charge_e": 0.5, "gap_on_a_mesh_that_misses_the_band_edges_eV": 1.62}}, {"height_ang": -7.79, "role": "the reference", "stands_at_eV": 0.0, "r2SCAN": {"without_the_guest": {"stacking": "cubic", "neighbours_ang": "4 As at 2.456"}, "neighbours_ang": "4 As at 2.435", "move_off_the_site_ang": 0.0, "bader_charge_e": 0.5, "gap_on_a_mesh_that_misses_the_band_edges_eV": 1.63}}], "clean_fault_r2SCAN": {"energy_mJ_per_m2": 24.1, "expansion_along_the_normal_ang": 0.014, "volume_for_each_site_ang3": 22.83}, "perfect_crystal_r2SCAN": {"space_group": "F-43m (216)", "unstrained_cell_to_which_the_indices_refer": {"a_ang": 5.672, "b_ang": 5.672, "c_ang": 5.672, "alpha": 90.0, "beta": 90.0, "gamma": 90.0}, "bulk_modulus_at_fixed_shape_and_sites_GPa": 74, "unstrained_gap_on_its_own_denser_mesh_eV": 0.98}, "structures_r2SCAN": {"about": "The atoms are those nearest the guest, in Å from it, with z along the fault's normal.", "cell_ang": [[12.032, -6.947, 0.0], [0.0, 13.893, 0.0], [0.0, 0.0, 32.775]], "at_a_height_of_-1.23_ang": ["Zn 0.000 0.000 0.000", "As 1.985 1.147 -0.828", "As -0.002 -2.294 -0.828", "As -1.988 1.146 -0.829", "As -0.002 -0.001 2.447", "Ga 2.018 3.445 -0.035", "Ga 3.992 0.025 -0.035", "Ga 1.973 -3.472 -0.035", "Ga 1.977 1.142 3.277", "Ga -2.021 3.445 -0.035", "Ga -1.976 -3.472 -0.035", "Ga -0.003 -2.287 3.277", "Ga -3.995 0.026 -0.035", "Ga -1.982 1.142 3.277", "Ga 2.015 1.164 -3.257", "Ga -0.002 -2.330 -3.257", "Ga -2.019 1.164 -3.257"], "at_the_reference": ["Zn 0.000 0.000 0.000", "As -0.001 0.000 2.434", "As 1.986 1.148 -0.816", "As -0.002 -2.295 -0.816", "As -1.988 1.147 -0.817", "Ga -1.979 -1.142 3.264", "Ga 1.978 -1.142 3.264", "Ga 0.000 2.284 3.265", "Ga 3.993 0.026 -0.027", "Ga 1.973 -3.471 -0.028", "Ga 2.018 3.447 -0.027", "Ga 2.015 1.166 -3.247", "Ga -1.976 -3.472 -0.027", "Ga -0.002 -2.328 -3.247", "Ga -3.995 0.026 -0.028", "Ga -2.020 3.446 -0.028", "Ga -2.020 1.166 -3.246"]}, "run_times": ["r²SCAN relaxation of the perfect crystal, in VASP (2 atoms): 119 s on 16 vCPUs (AMD EPYC).", "r²SCAN relaxation of a fault, with single points of it and of the perfect crystal, in VASP, 2 runs (20 to 44 atoms): 1,407 to 1,869 s each on 32 vCPUs (AMD EPYC).", "a search of a guest's sites and forms on the learned potential PET-MAD (240 atoms): 98 s on 16 vCPUs (AMD EPYC).", "r²SCAN runs of the wide cell without a guest, in VASP, 2 runs (240 atoms): 853 to 3,618 s each on 32 vCPUs (AMD EPYC).", "r²SCAN relaxation and single point of a guest at one site, in VASP, 5 runs (240 atoms): 3,757 to 5,565 s each on 32 vCPUs (AMD EPYC).", "HSE06 single points on r²SCAN's structures, in VASP, 4 runs (240 atoms): 4,960 to 7,284 s each on 32 vCPUs (AMD EPYC, Intel Xeon).", "PBEsol search for the perfect crystal's volume, in VASP (2 atoms): 22 s on 16 vCPUs (Intel Xeon).", "PBEsol single points on r²SCAN's structures, in VASP, 4 runs (240 atoms): 326 to 632 s each on 32 vCPUs (AMD EPYC, Intel Xeon)."]}